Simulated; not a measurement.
{"series": "Adsorption of compounds of Mo on chlorinated monoclinic HfO₂(-111), with 2.3 terminal Cl and 6.9 bridging Cl per nm², beyond DFT", "what_changes": "the ligands", "about": "These values are gathered from the members' own records, and the series may have further members that aren't given here. A pair of members is compared in the methods that have both. The methods disagree on it if two put it in opposite orders, each by more than any stated margin, and it's otherwise too close to tell if one is within that margin. Signs are counted likewise. A percentage is null where the mean size is within the margin. Agreement between methods doesn't show that they're right.", "quantities": [{"quantity": "adsorption energy, in eV", "methods_and_checks": ["Plane-wave PAW DFT, with one adsorbate in a periodic slab's cell. A learned potential proposed the poses, r²SCAN+rVV10 relaxed the best, and the other functionals took its lowest structure, which they relaxed again on metals and left as it was elsewhere, so another form may be lower in them. Each value is for the lowest structure found in which the adsorbate stays whole, counted from the clean slab and the free adsorbate, and is negative for binding. A member that reacted in every start, or in effect in its lowest structure, is missing. Reactions weren't searched for and no barrier was calculated, so a member with no remark on a lower product may be only metastable too. Members can also differ in their cell, as each one's coverage shows, and unlike surfaces in their slab's thickness and in how fully they're ended. The methods beyond DFT are single points on r²SCAN+rVV10's structures. The RPA takes the whole slab and PBEsol's orbitals, and rSE adds renormalised single excitations. A CCSD(T)-corrected value is RPA+rSE's on the slab, or failing that r²SCAN+rVV10's, plus CCSD(T)'s difference from it on a capped cluster."], "members": [{"member": "MoO2Cl2", "note": "0.8 per nm²; no bond to the surface; in r²SCAN+rVV10 its class is unchecked against measurements; in RPA+rSE its class is unchecked against measurements", "RPA+rSE": -0.5, "RPA": -0.4, "r²SCAN+rVV10": -0.48, "rev-vdW-DF2": -0.38, "RPBE-D3": -0.46, "HSE06-D3": -0.67, "ωB97M-V": -0.52}, {"member": "MoF6", "note": "0.8 per nm²; no bond to the surface; in r²SCAN+rVV10 its class is unchecked against measurements; in RPA+rSE its class is unchecked against measurements", "RPA+rSE": -0.33, "RPA": -0.25, "r²SCAN+rVV10": -0.33, "rev-vdW-DF2": -0.24, "RPBE-D3": -0.3, "HSE06-D3": -0.41, "ωB97M-V": -0.33}, {"member": "Mo(CO)6", "note": "0.8 per nm²; no bond to the surface; in r²SCAN+rVV10 its class is unchecked against measurements; in RPA+rSE its class is unchecked against measurements", "RPA+rSE": -0.48, "RPA": -0.42, "r²SCAN+rVV10": -0.48, "rev-vdW-DF2": -0.39, "RPBE-D3": -0.45, "HSE06-D3": -0.61, "ωB97M-V": -0.54}], "agreement": {"margin": 0.05, "all methods": {"on_each_member's_sign": {"agree": 3, "disagree": 0}, "on_each_pair's_order": {"agree": 2, "disagree": 0, "too_close_to_tell": 1}}, "RPA against RPA+rSE": {"on_each_member's_sign": {"agree": 3, "disagree": 0}, "on_each_pair's_order": {"agree": 2, "disagree": 0, "too_close_to_tell": 1}, "mean_difference": 0.08, "mean_absolute_difference_as_percent_of_the_mean_size": 18.3, "mean_absolute_difference_in_changes_between_members_as_percent_of_their_mean_size": 23.5}, "r²SCAN+rVV10 against RPA+rSE": {"on_each_member's_sign": {"agree": 3, "disagree": 0}, "on_each_pair's_order": {"agree": 2, "disagree": 0, "too_close_to_tell": 1}, "mean_difference": 0.00667, "mean_absolute_difference_as_percent_of_the_mean_size": 1.5, "mean_absolute_difference_in_changes_between_members_as_percent_of_their_mean_size": 11.8}, "rev-vdW-DF2 against RPA+rSE": {"on_each_member's_sign": {"agree": 3, "disagree": 0}, "on_each_pair's_order": {"agree": 2, "disagree": 0, "too_close_to_tell": 1}, "mean_difference": 0.1, "mean_absolute_difference_as_percent_of_the_mean_size": 22.9, "mean_absolute_difference_in_changes_between_members_as_percent_of_their_mean_size": 17.6}, "RPBE-D3 against RPA+rSE": {"on_each_member's_sign": {"agree": 3, "disagree": 0}, "on_each_pair's_order": {"agree": 2, "disagree": 0, "too_close_to_tell": 1}, "mean_difference": 0.0333, "mean_absolute_difference_as_percent_of_the_mean_size": 7.6, "mean_absolute_difference_in_changes_between_members_as_percent_of_their_mean_size": 5.9}, "HSE06-D3 against RPA+rSE": {"on_each_member's_sign": {"agree": 3, "disagree": 0}, "on_each_pair's_order": {"agree": 2, "disagree": 0, "too_close_to_tell": 1}, "mean_difference": -0.127, "mean_absolute_difference_as_percent_of_the_mean_size": 29.0, "mean_absolute_difference_in_changes_between_members_as_percent_of_their_mean_size": 52.9}, "ωB97M-V against RPA+rSE": {"on_each_member's_sign": {"agree": 3, "disagree": 0}, "on_each_pair's_order": {"agree": 2, "disagree": 0, "too_close_to_tell": 1}, "mean_difference": -0.0267, "mean_absolute_difference_as_percent_of_the_mean_size": 6.1, "mean_absolute_difference_in_changes_between_members_as_percent_of_their_mean_size": 35.3}}}]}